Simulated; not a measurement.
{"formula": "LaAu2GaAl4", "space_group": "P4/nmm", "property": "Bader charges", "method": {"name": "r²SCAN, with Bader's analysis of the density", "program": "our DFT code", "known_error": "In our tests on over 100 crystals, our DFT code's and VASP's mean charges of an element differed by 0.01 e in the median, and by about 0.3 e at most, in perchlorates, where our DFT code's match a calculation with all the electrons."}, "notes": ["Sites are numbered by element in the order of the structure's list, and are given only where an element's atoms differ by 0.05 e or more.", "A Bader charge is not an oxidation state: in a salt it's usually smaller, and in an alloy it also counts how the atoms share the space.", "Our own script averages the atoms' charges, and gives any maximum of the density on a bond between two like atoms of a non-metal or metalloid to those atoms.", "Electrons between the atoms, as in an electride, count as an atom's unless the density has a maximum there.", "The values leave out spin–orbit coupling."], "structure": {"origin_choice": 2, "cell": {"a": 6.125, "c": 8.363}, "sites": [["La", "2a", 0.75, 0.25, 0], ["Au", "2b", 0.75, 0.25, 0.5], ["Au", "2c", 0.25, 0.25, 0.1557], ["Ga", "2c", 0.25, 0.25, 0.8515], ["Al", "8j", 0.0028, 0.0028, 0.3262]], "relaxed_in": "r²SCAN", "starting_structure": "a guess, made by putting other elements into another crystal's structure, and relaxing or resizing it with learned potentials"}, "values": {"mean_charges_e": {"La": 1.54, "Au": -3.21, "Ga": -1.52, "Al": 1.6}, "charges_of_unlike_sites_e": {"Au1": -3.68, "Au2": -2.74}, "mean_basin_volumes_Å3": {"La": 22.5, "Au": 35.4, "Ga": 26.0, "Al": 9.4}}, "ground_state": {"method": "r²SCAN", "program": "our DFT code", "energy_above_hull_meV_per_atom": 0, "magnetic_order": "none"}, "run_times": {"this_property": ["Our DFT code, r²SCAN single point with Bader charges (16 atoms, 256 k-points): 45 s on 4 vCPUs (AMD EPYC)."]}}